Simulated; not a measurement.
{"formula": "Ca2Cu5Al5", "space_group": "Pmmm", "property": "plasma frequency and Fermi velocity", "method": {"name": "r²SCAN", "program": "The DFT code and BoltzTraP2 26.3.1", "known_error": "In our tests on 28 metals, its plasma frequencies missed the measured ones by 13% in the median and were mostly too high, most of all in the magnets Fe and FeSn, at 1.7 and 2.6 times the measured."}, "notes": ["BoltzTraP2 interpolated the bands from 1188 irreducible k-points. The sums over the Fermi surface are at 300 K, without spin–orbit coupling. The plasma frequency is Drude's, unscreened. All electrons are taken to have one mean free path λ, which isn't calculated. Correlations that make electrons heavier are left out."], "values": {"plasma_frequency_eV": 5.04, "rms_fermi_velocity_1e5_m_per_s": 6.57, "resistivity_times_mean_free_path_1e-16_ohm_m2": 13.9, "lowest_plasma_frequency_eV": 4.66, "highest_plasma_frequency_eV": 5.64, "resistivity_times_mean_free_path_along_best_axis_1e-16_ohm_m2": 11.5, "resistivity_times_mean_free_path_along_worst_axis_1e-16_ohm_m2": 16.1}, "structure": {"cell": {"a": 4.078, "b": 5.324, "c": 9.104}, "sites": [["Ca", "1a", 0, 0, 0], ["Ca", "1g", 0, 0.5, 0.5], ["Cu", "1d", 0.5, 0, 0.5], ["Cu", "2q", 0, 0, 0.3389], ["Cu", "2r", 0, 0.5, 0.1679], ["Al", "1f", 0.5, 0.5, 0], ["Al", "4v", 0.5, 0.2498, 0.2603]], "relaxed_in": "r²SCAN", "starting_structure": "a guess, made by putting other elements into another crystal's structure, and relaxing or resizing it with learned potentials"}, "ground_state": {"method": "r²SCAN", "program": "dft", "energy_above_hull_meV_per_atom": 6, "magnetic_order": "none"}, "notes_on_the_results": {"notes": ["The plasma frequency is 5.64 eV along a, 4.75 along b and 4.66 along c, with a root mean square of 5.04. On their own k-mesh, these sums have 0.37 states per eV and atom at the Fermi level.", "The resistivity times λ is 11.5 × 10⁻¹⁶ Ω m² along a, 14.9 along b and 16.1 along c, with a harmonic mean of 13.9."]}, "run_times": {"this_property": ["r²SCAN single point with band energies, 8 runs (12 atoms, 210 k-points): from 10 s (bands at 195 k-points) to 19 s (bands at 594 k-points) on 16 vCPUs (AMD EPYC), summing to 2.0 min.", "BoltzTraP2, band interpolation and Boltzmann transport, 4 runs (12 atoms): from 8 s (6 bands, 75 irreducible k-points) to 18 s (8 bands, 1,188 irreducible k-points) on 4 vCPUs (Intel Xeon), summing to 48 s.", "Together these used 35 vCPU-minutes."]}}